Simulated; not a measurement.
{"title": "Ordered monolayers of R–SH (R = dodecyl) on bare β-Ga₂O₃(010)", "method": "Plane-wave PAW DFT in VASP 6.6.1, at 0 K with no vibrations. rev-vdW-DF2 relaxed the structures, and r²SCAN+rVV10, optB88-vdW and BEEF-vdW are single points on those. The three vdW-DFs use VASP's recommended PAW datasets at 500 eV, and r²SCAN+rVV10 harder ones at 600 eV. The single points have real-space projectors, a dipole correction and on a metal a finer mesh of k-points than the relaxations. Smearing is Gaussian, of 0.15 eV on a metal and otherwise 0.03, and energies are extrapolated to none. At each density, rigid molecules with extended chains were packed from random starts, the learned potential PET-MAD-S with D3 relaxed and varied the best of those, and DFT relaxed the lowest few. The free molecule is the lowest of up to four conformers, with its chain extended. A second search on the potential began from the lowest arrangements of the heads and their protons that it had found with ethyl tails.", "known_errors": "This kind of calculation missed our marks against measured monolayers, each of which was compared at its measured density, or else at the one with the lowest energy per molecule. For 33 layers the change of work function was off by 0.5 to 0.6 eV (69 to 87%, by the functional), mostly too negative, which is about as poor as guessing one value. Only 8 of those were measured from a clean face, and there rev-vdW-DF2 was off by 0.4 eV (56%). The tilts of 22 were off by 23° (109%), mostly too large. The thicknesses of 13 were off by 18%, and the densities of 18 by 19%, both mostly too small. The energies are unchecked. A second, harder search of 55 random layers found a packing over 0.1 eV lower for 3 of them, by up to 0.3 eV (16%). It moved their changes of work function, which depend strongly on the packing, by about 0.14 eV (12%) on average, and by up to 1.6 eV. Finer k-points moved 16 layers' energies by at most 0.02 eV (0.3% on average). The layer is a perfect crystal with at most three molecules in its cell, on a flat face. So small a cell can space the heads unevenly, which overstates a layer's crowding. A real layer has disordered chains, domains and pinholes, and may rebuild the face, as thiolates do on Cu, Ag and Au by binding adatoms. The search started from the stated form of the head, with acidic protons free to move, so another form may be lower. No barrier to forming the layer, or to its falling apart, was calculated. The energies leave out the entropy that a gas loses on binding, and any solvent, so they don't by themselves say which density forms. ", "face": {"name": "bare β-Ga₂O₃(010)", "made": "The slab was cut from the bulk crystal, with 6 planes, of which the lowest 2 are held. Its back is bare and relaxed. It keeps the lattice constants of r²SCAN+rVV10, and was relaxed again in each layer's own cell.", "known_error": "The values are for the face as it was prepared, unless a doubt says otherwise. "}, "molecule": {"formula": "C₁₂H₂₆S", "smiles": "SCCCCCCCCCCCC", "R": "dodecyl"}, "equation": "R–SH → RS* + H*", "notation": "* marks what is on the face, and a negative energy is downhill from the clean face and the gas. The H* is on one of the face's anions. A tilt is from the face's normal, and the thickness runs from the clean face's highest atom to each molecule's highest, both other than H, and is averaged over the cell's molecules. The change of work function is that of the vacuum level over the face, against that under the slab. It leaves out band bending.", "layers": [{"molecules_per_nm²": 4.37, "area_per_molecule_Å²": 22.9, "molecules_in_the_cell": 3, "k_points": "2×3", "energy_per_area_in_rev-vdW-DF2_eV_per_nm²": -12.6, "tilt_of_each_tail_degrees": [47, 35, 34], "thickness_Å": 13.8, "gauche_bonds_within_the_cell's_tails": 0, "each_molecule's_bonds_to_the_face_Å": ["S–Ga 2.32, S–Ga 2.58", "S–Ga 2.27", "S–Ga 2.29, S–Ga 2.39"], "packings_relaxed_with_the_potential": 456, "DFT's_other_packings_above_it_eV_per_molecule": [0.05, 0.16], "notes_on_the_results": {"doubts": ["One of the face's Ga has moved by 2.6 Å under the layer, and the values include that change of the face."]}}, {"molecules_per_nm²": 2.91, "area_per_molecule_Å²": 34.4, "molecules_in_the_cell": 2, "k_points": "2×3", "energy_per_area_in_rev-vdW-DF2_eV_per_nm²": -9.3, "tilt_of_each_tail_degrees": [58, 59], "thickness_Å": 9.9, "gauche_bonds_within_the_cell's_tails": 0, "each_molecule's_bonds_to_the_face_Å": ["S–Ga 2.26", "S–Ga 2.31, S–Ga 2.42"], "packings_relaxed_with_the_potential": 416, "DFT's_other_packings_above_it_eV_per_molecule": [0.05, 0.1, 0.12, 0.15]}, {"molecules_per_nm²": 1.46, "area_per_molecule_Å²": 68.7, "molecules_in_the_cell": 1, "k_points": "2×3", "energy_per_area_in_rev-vdW-DF2_eV_per_nm²": -5.4, "tilt_of_each_tail_degrees": [80], "thickness_Å": 5.7, "gauche_bonds_within_the_cell's_tails": 0, "each_molecule's_bonds_to_the_face_Å": ["S–Ga 2.32, S–Ga 2.43"], "packings_relaxed_with_the_potential": 223, "DFT's_other_packings_above_it_eV_per_molecule": [0.02, 0.04]}], "between_the_densities": {"molecules_per_nm²_with_the_lowest_energy_per_molecule": {"rev-vdW-DF2": 1.46, "r²SCAN+rVV10": 1.46, "optB88-vdW": 1.46, "BEEF-vdW": 1.46}, "one_density_is_within_0.05_eV_of_the_lowest_in_every_method": true, "energy_of_each_added_molecule_eV": {"from 1.46 to 2.91 per nm²": {"rev-vdW-DF2": -2.7, "r²SCAN+rVV10": -2.9, "optB88-vdW": -3.1, "BEEF-vdW": -2.2}, "from 2.91 to 4.37 per nm²": {"rev-vdW-DF2": -2.3, "r²SCAN+rVV10": -2.5, "optB88-vdW": -2.8, "BEEF-vdW": -1.7}}, "note": "An added molecule's energy is a small difference between two layers, which magnifies their errors several times."}, "structure_of_one_layer": {"molecules_per_nm²": 4.37, "cell_Å": [[2.884, 11.854, 0.0], [-5.797, 0.0, 0.0], [0.0, 0.0, 42.0]], "atoms_Å": ["Ga -2.88 7.38 1.37 held", "Ga -0.05 4.48 1.37 held", "Ga 1.46 10.06 1.40 held", "Ga -4.38 1.80 1.40 held", "O -1.26 7.88 1.00 held", "O -1.66 3.98 1.00 held", "O 1.37 8.22 1.04 held", "O -4.30 3.64 1.04 held", "O -4.34 0.07 1.01 held", "O 1.42 11.79 1.01 held", "Ga -1.46 0.98 2.49 held", "Ga -1.47 10.88 2.49 held", "Ga -2.79 4.06 2.47 held", "Ga -0.13 7.80 2.47 held", "O 0.07 2.01 2.72 held", "O -2.99 9.85 2.72 held", "O -2.98 2.07 2.68 held", "O 0.05 9.79 2.68 held", "O 0.10 5.85 2.57 held", "O -3.03 6.01 2.57 held", "Ga -2.93 6.91 4.23", "Ga -0.02 4.89 4.20", "Ga 1.57 9.95 4.25", "Ga -4.46 1.92 4.26", "O -1.32 7.80 4.09", "O -1.68 4.10 4.16", "O 1.31 7.97 4.14", "O -4.24 3.89 4.14", "O -4.31 -0.01 4.14", "O -1.50 0.01 4.12", "Ga -1.49 1.04 5.65", "Ga -1.43 10.84 5.69", "Ga -2.86 4.04 5.75", "Ga -0.13 7.85 5.60", "O 0.10 1.95 5.72", "O -3.00 9.87 5.74", "O -3.04 2.06 5.73", "O 0.15 9.82 5.70", "O 0.05 5.95 5.71", "O -2.94 5.97 5.82", "Ga -2.87 6.98 7.40", "Ga 0.09 4.95 7.26", "Ga 1.61 9.98 7.27", "Ga -4.57 1.94 7.33", "O -1.30 7.94 7.20", "O -1.54 4.03 7.30", "O 1.36 7.99 7.21", "O -4.27 3.85 7.14", "O -1.40 11.83 7.27", "O -1.46 0.02 7.24", "Ga -1.58 2.83 8.71", "Ga -1.19 10.91 8.87", "Ga -1.55 5.92 9.96", "Ga 0.00 7.92 8.58", "O -0.17 1.71 8.65", "O -2.82 9.88 8.77", "O -3.23 2.03 8.79", "O 0.29 9.78 8.75", "O -0.04 5.98 8.81", "O -3.07 6.37 9.11", "S -0.70 7.78 11.06", "C 0.78 7.00 11.84", "C 1.60 7.99 12.66", "C 2.58 7.24 13.58", "C 3.45 8.17 14.42", "C 4.46 7.42 15.30", "C 5.31 8.34 16.18", "C 6.34 7.60 17.03", "C 7.16 8.53 17.93", "C 8.19 7.80 18.78", "C 9.03 8.72 19.67", "C 10.06 7.98 20.51", "C 10.91 8.90 21.39", "H 1.38 6.53 11.05", "H 0.39 6.21 12.51", "H 0.94 8.63 13.27", "H 2.17 8.66 11.99", "H 2.00 6.58 14.26", "H 3.23 6.58 12.98", "H 4.00 8.86 13.75", "H 2.81 8.80 15.06", "H 3.92 6.70 15.94", "H 5.13 6.81 14.65", "H 4.64 8.93 16.83", "H 5.83 9.08 15.54", "H 7.02 7.03 16.38", "H 5.82 6.85 17.66", "H 7.67 9.29 17.30", "H 6.48 9.10 18.59", "H 8.87 7.23 18.12", "H 7.68 7.05 19.41", "H 8.36 9.30 20.34", "H 9.54 9.48 19.04", "H 10.72 7.39 19.84", "H 9.54 7.24 21.15", "H 10.28 9.47 22.09", "H 11.47 9.62 20.78", "H 11.64 8.33 21.98", "S -4.04 -0.00 10.93", "C -2.31 -0.33 11.49", "C -2.22 -0.08 13.00", "C -0.78 -0.15 13.53", "C -0.70 0.05 15.05", "C 0.73 0.05 15.59", "C 0.80 0.29 17.10", "C 2.22 0.26 17.67", "C 2.28 0.53 19.17", "C 3.70 0.47 19.74", "C 3.77 0.73 21.25", "C 5.19 0.65 21.81", "C 5.25 0.89 23.32", "H -1.62 0.32 10.93", "H -2.07 -1.38 11.25", "H -2.86 -0.80 13.53", "H -2.63 0.92 13.22", "H -0.33 -1.12 13.26", "H -0.16 0.61 13.03", "H -1.19 1.01 15.31", "H -1.30 -0.73 15.56", "H 1.21 -0.91 15.35", "H 1.32 0.82 15.07", "H 0.18 -0.47 17.63", "H 0.33 1.26 17.34", "H 2.84 1.01 17.14", "H 2.68 -0.72 17.45", "H 1.84 1.52 19.39", "H 1.64 -0.20 19.70", "H 4.34 1.20 19.22", "H 4.14 -0.52 19.52", "H 3.12 -0.00 21.78", "H 3.34 1.72 21.47", "H 5.82 1.40 21.29", "H 5.62 -0.33 21.57", "H 4.67 0.12 23.86", "H 4.83 1.87 23.59", "H 6.29 0.85 23.69", "S -1.69 3.83 10.88", "C 0.00 3.51 11.54", "C -0.03 3.63 13.06", "C 1.37 3.53 13.67", "C 1.37 3.77 15.18", "C 2.78 3.73 15.77", "C 2.81 4.00 17.27", "C 4.22 3.97 17.86", "C 4.26 4.23 19.36", "C 5.67 4.21 19.94", "C 5.74 4.48 21.44", "C 7.16 4.37 22.01", "C 7.24 4.68 23.50", "H 0.71 4.21 11.08", "H 0.28 2.49 11.21", "H -0.68 2.84 13.48", "H -0.50 4.59 13.36", "H 1.80 2.54 13.44", "H 2.03 4.27 13.18", "H 0.91 4.76 15.39", "H 0.73 3.02 15.68", "H 3.22 2.73 15.57", "H 3.42 4.46 15.25", "H 2.17 3.27 17.80", "H 2.35 4.99 17.47", "H 4.85 4.71 17.34", "H 4.68 2.98 17.65", "H 3.79 5.21 19.58", "H 3.64 3.48 19.88", "H 6.30 4.96 19.41", "H 6.14 3.23 19.73", "H 5.08 3.77 21.97", "H 5.33 5.49 21.66", "H 7.82 5.05 21.44", "H 7.54 3.35 21.82", "H 6.60 4.00 24.09", "H 6.91 5.71 23.71", "H 8.27 4.58 23.87", "H -3.51 1.57 9.63", "H -3.36 9.96 9.58", "H -0.89 0.56 7.91"]}, "run_times": ["rev-vdW-DF2 relaxation of a molecule in VASP, with the learned potential PET-MAD-S choosing the steps, 2 runs (39 atoms): 254 to 431 s each on 32 vCPUs (AMD EPYC).", "single points of a molecule in VASP, in rev-vdW-DF2, optB88-vdW, BEEF-vdW (39 atoms): 370 s on 32 vCPUs (AMD EPYC).", "single points of a molecule in VASP, in r²SCAN+rVV10 (39 atoms): 375 s on 32 vCPUs (AMD EPYC).", "search over packings with the learned potential PET-MAD-S and D3, 13 runs (78 to 177 atoms): 316 to 1,938 s each on 32 vCPUs (AMD EPYC, Intel Xeon).", "rev-vdW-DF2 relaxation in VASP, with the learned potential PET-MAD-S choosing the steps, 15 runs (60 to 177 atoms): 527 to 5,195 s each on 32 vCPUs (AMD EPYC, Intel Xeon).", "single points in VASP, in rev-vdW-DF2, optB88-vdW, BEEF-vdW, 4 runs (60 to 177 atoms): 964 to 2,753 s each on 32 vCPUs (AMD EPYC).", "single points in VASP, in r²SCAN+rVV10, 4 runs (60 to 177 atoms): 4,307 to 6,734 s each on 32 vCPUs (AMD EPYC, Intel Xeon).", "single points in VASP, in rev-vdW-DF2, with spin, 3 runs (99 to 177 atoms): 685 to 1,645 s each on 32 vCPUs (AMD EPYC, Intel Xeon).", "search over packings with the learned potential PET-MAD-S and D3, 7 runs (69 to 99 atoms): 162 to 744 s each on 16 vCPUs (AMD EPYC, Intel Xeon)."]}